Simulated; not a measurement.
{"material": "R-3m Bi(0001) on I4/mcm TlSe(100)", "family": "metals on semiconductors and insulators", "design": {"substrate": "TlSe", "film": "Bi", "fit": 1}, "method": "One abrupt interface between two stoichiometric slabs in vacuum, at 0 K, with the film strained to the substrate. Indices are on the axes of each space group's standard setting. Each crystal was relaxed beforehand in r²SCAN+rVV10 in VASP. The learned potential PET-MAD ranked its faces and endings, and with D3 chose the arrangement, and but for magnetic metals and some other magnets set the film's thinning and inner displacements and each slab's far face, which DFT holds as they are. r²SCAN+rVV10 in our DFT code (PAW, 480 eV, dipole correction) relaxed up to 6 Å on each side of the interface, and the same atoms of each slab alone, for up to three pairs of endings. The values are those of the pair with the highest work of separation less the cost of its two cuts, which is the potential's less what the bare slabs gain in DFT. Band edges are those of the unstrained bulk crystals in HSE06, plus any spin–orbit shift from r²SCAN in VASP, lined up by the atoms' potentials in each slab's middle, and followed to the interface along any field there.", "check_against_measurements": {"summary": "The barriers were compared with published measurements on 249 pairs, whatever face was measured and with a pair's two barriers related by its measured gap, and were 0.45 eV off for electrons and 0.53 for holes (root mean square), with the largest misses on wide gaps. Their differences between two substrates under one metal beat predicting none, though for electrons only narrowly without the gaps of over 5 eV, but those between two metals on one substrate didn't: they were 0.44 eV off against 0.38, though 70% of those measured at 0.2 eV or more had the right sign. The works were compared with those of 62 pairs, mostly from liquid drops on ceramics or glass and then raised by 28% (the median by which the solid metals' calculated surface energies exceed their liquids' measured surface tensions), and were 0.76 J/m² too high on average, most of all on nitrides, SiC and diamond, and their differences were worse than predicting none (1.04 against 0.54 J/m²). The dipole is unchecked. Where two metals' barriers were calculated to differ by 0.65 eV or more, the measured difference was typically a third of that, so a ranking of metals is the calculation's, and may not hold in real contacts. The 25 electron barriers that were calculated at 0.6 eV or less, with 1.5 eV or more for holes, were 0.5 eV too low on average. About a fifth of the library was added after this comparison: most of its magnets, ordered alloys and semimetals, every crystal of over 24 atoms, and those with Pr, Nd or a noble gas. Eleven electron barriers with those metals, seven of them Cr's, were then 0.77 eV off, or 0.43 without Cr on BN, which was 2.2 eV too low. Three more were stopped unfinished.", "properties": {"electron barrier": {"bar": "missed, with an error in a change of substrate of 0.63 eV, against a bar of 0.40 and 1.31 for predicting no change", "least_change_taken_as_resolved": "0.65 eV"}, "hole barrier": {"bar": "missed, with an error in a change of substrate of 0.80 eV, against a bar of 0.40 and 1.71 for predicting no change", "least_change_taken_as_resolved": "0.8 eV"}}, "failed": {"a barrier's change between two metals on one substrate": "an error of 0.44 eV, against a bar of 0.40 and 0.38 for predicting no change", "work of separation": "an error in a change of 1.04 J/m², against a bar of 0.45 and 0.54 for predicting no change"}}, "known_limit": "Against measurements of liquid metals on crystals with a gap, this method's works of separation did worse than predicting no change. They are those of ideal, clean faces, and can be many times the measured ones, above all on diamond, SiC and nitrides.", "warnings": ["Spin–orbit coupling may close or invert TlSe's gap, which these edges don't allow for, so they may be out by a few tenths of an eV.", "Nothing tests how far the two crystals would react in time, or whether this interface could be grown. Other faces, endings or oxygen contents can give very different values."], "caution": "Some of these results are doubtful; see the notes after them.", "substrate": {"formula": "TlSe", "space_group": "I4/mcm", "lattice_lengths_A": [8.043, 8.043, 7.039], "face": "(100)", "cells_in_the_ending": 1, "outer_planes_before_relaxing": "Se₂, Tl₄ at 1.4 Å, Se₂ at 2.9 Å", "on_the_relaxed_bare_face": "each element's outermost atom lies at a depth of 0.0 Å for Se and 1.3 Å for Tl", "hse06_gap_eV": 0.52, "r2scan_rvv10_gap_without_spin_orbit_coupling_eV": 0.17, "spin_orbit_coupling_included": true, "bare_ionisation_energy_eV": 5.51, "bare_electron_affinity_eV": 4.99}, "film": {"formula": "Bi", "space_group": "R-3m", "lattice_lengths_A": [4.524, 4.524, 12.052], "face": "(0001)", "cells_in_the_ending": 1, "outer_planes_before_relaxing": "Bi, Bi at 1.6 Å", "note": "The lattice lengths are the unstrained crystal's, and the bare levels the strained film's.", "bare_work_function_eV": 4.36}, "fit": "6 cells of Bi(0001) on 2 of TlSe(100), with [10-10] along [010], in 113.2 Å² and 132 atoms; the film is strained by +3.7% and +2.6% in the plane and −4.3% along its normal", "values": {"electron_barrier_eV": -0.01, "hole_barrier_eV": 0.53, "work_of_separation_J_per_m2": 0.34, "shortest_distance_across_A": 3.0, "interface_dipole_eV": -0.62}, "standard_errors": {"electron_barrier_eV": 0.2, "hole_barrier_eV": 0.2, "interface_dipole_eV": 0.2}, "definitions": {"electron_barrier_eV": "The substrate's conduction edge less the Fermi level.", "hole_barrier_eV": "The Fermi level less the substrate's valence edge.", "work_of_separation_J_per_m2": "The energy to part the interface into two relaxed slabs, with the film still strained.", "shortest_distance_across_A": "The shortest distance between an atom of the substrate and one of the film.", "interface_dipole_eV": "How far joining raises the film's levels against the substrate's, from where a common vacuum level puts them.", "standard_errors": "Rough allowances for tied endings, a field in a slab, charge in r²SCAN's bands or a semimetal's gap on the k-mesh. They aren't statistical, and leave out the method's own error."}, "search": ["the learned potential PET-MAD, with D3's dispersion, relaxed 32 placings, and has a work of separation of 0.40 J/m² for this one", "TlSe ends, before relaxing and in one cell of its face, in Se₂, Tl₄ at 1.4 Å, Se₂ at 2.9 Å", "Bi ends, before relaxing and in one cell of its face, in Bi, Bi at 1.6 Å"], "other_endings": [], "bonding": "shortest distance across 3.00 Å (Bi–Se, the film's atom first); contacts within 1.17 times their covalent radii and 0.7 Å of both atoms' shortest: Bi–Se 0.9 per nm² at 3.00 Å", "structure": {"cell_A": [[0.0, 8.043, 0.0], [-14.078, 0.0, 0.0], [0.0, 0.0, 48.0]], "symbols": "Se Se Tl Tl Tl Tl Se Se Se Se Tl Tl Tl Tl Se Se Se Se Tl Tl Tl Tl Se Se Se Se Tl Tl Tl Tl Se Se Se Se Tl Tl Tl Tl Se Se Se Se Tl Tl Tl Tl Se Se Se Se Tl Tl Tl Tl Se Se Se Se Tl Tl Tl Tl Se Se Se Se Tl Tl Tl Tl Se Se Se Se Tl Tl Tl Tl Se Se Se Se Tl Tl Tl Tl Se Se Se Se Tl Tl Tl Tl Se Se Bi Bi Bi Bi Bi Bi Bi Bi Bi Bi Bi Bi Bi Bi Bi Bi Bi Bi Bi Bi Bi Bi Bi Bi Bi Bi Bi Bi Bi Bi Bi Bi Bi Bi Bi Bi", "substrate_atoms": 96, "positions_from_the_learned_potential_A": [[-3.53, 6.55, 6.58], [-7.04, 1.51, 6.59], [-5.29, 4.03, 8.13], [-1.77, 4.02, 8.12], [-5.28, 0.01, 7.88], [-1.76, 8.04, 7.87], [-3.52, 1.44, 9.38], [-7.04, 6.6, 9.38], [-7.04, 2.58, 10.58], [-3.52, 5.46, 10.58], [-1.76, 0.0, 12.02], [-5.28, 0.0, 12.02], [-1.76, 4.02, 12.02], [-5.28, 4.02, 12.02], [-7.04, 5.47, 13.47], [-3.52, 2.58, 13.47], [-3.52, 6.6, 14.6], [-7.04, 1.45, 14.6], [-5.28, 4.02, 16.04], [-1.76, 4.02, 16.04], [-5.28, 0.0, 16.04], [-1.76, 0.0, 16.04], [-3.52, 1.45, 17.49], [-7.04, 6.6, 17.49], [-7.04, 2.58, 18.62], [-3.52, 5.47, 18.62], [-1.76, 0.0, 20.07], [-5.28, 0.0, 20.07], [-1.76, 4.02, 20.07], [-5.28, 4.02, 20.07], [-7.04, 5.47, 21.51], [-3.52, 2.58, 21.51], [-3.52, 6.6, 22.64], [-7.04, 1.45, 22.64], [-5.28, 4.02, 24.09], [-1.76, 4.02, 24.09], [-5.28, 0.0, 24.09], [-1.76, 0.0, 24.09], [-3.53, 1.44, 25.6], [-7.03, 6.62, 25.6], [-7.03, 2.52, 26.76], [-3.58, 5.61, 26.68], [-1.76, 0.17, 28.01], [-5.25, 0.09, 28.03], [-1.73, 4.18, 28.02], [-5.25, 4.04, 28.08], [-7.08, 5.49, 29.57], [-3.42, 2.67, 29.5], [-10.56, 6.55, 6.58], [-0.0, 1.51, 6.59], [-12.33, 4.03, 8.13], [-8.81, 4.02, 8.12], [-12.32, 0.01, 7.88], [-8.8, 8.04, 7.87], [-10.56, 1.44, 9.38], [-0.0, 6.6, 9.38], [-14.08, 2.58, 10.58], [-10.56, 5.46, 10.58], [-8.8, 0.0, 12.02], [-12.32, 0.0, 12.02], [-8.8, 4.02, 12.02], [-12.32, 4.02, 12.02], [0.0, 5.47, 13.47], [-10.56, 2.58, 13.47], [-10.56, 6.6, 14.6], [0.0, 1.45, 14.6], [-12.32, 4.02, 16.04], [-8.8, 4.02, 16.04], [-12.32, 0.0, 16.04], [-8.8, 0.0, 16.04], [-10.56, 1.45, 17.49], [0.0, 6.6, 17.49], [0.0, 2.58, 18.62], [-10.56, 5.47, 18.62], [-8.8, 0.0, 20.07], [-12.32, 0.0, 20.07], [-8.8, 4.02, 20.07], [-12.32, 4.02, 20.07], [0.0, 5.47, 21.51], [-10.56, 2.58, 21.51], [-10.56, 6.6, 22.64], [0.0, 1.45, 22.64], [-12.32, 4.02, 24.09], [-8.8, 4.02, 24.09], [-12.32, 0.0, 24.09], [-8.8, 0.0, 24.09], [-10.55, 1.4, 25.61], [-0.01, 6.62, 25.59], [-0.02, 2.54, 26.67], [-10.52, 5.41, 26.81], [-8.82, 7.96, 27.98], [-12.35, 7.94, 27.99], [-8.85, 3.85, 28.23], [-12.33, 3.91, 28.18], [-14.01, 5.55, 29.53], [-10.63, 2.33, 29.6], [-13.47, 5.99, 41.42], [-1.74, 7.32, 39.89], [-1.74, 4.62, 37.41], [-13.48, 5.97, 35.88], [-3.92, 3.1, 33.61], [-1.7, 4.53, 31.98], [-4.09, 5.99, 41.42], [-6.43, 7.32, 39.89], [-6.43, 4.62, 37.41], [-4.09, 5.96, 35.89], [-8.89, 3.26, 33.49], [-6.42, 4.58, 32.19], [-1.74, 1.97, 41.42], [-4.09, 3.3, 39.89], [-4.09, 0.6, 37.41], [-1.79, 1.95, 35.85], [-6.46, 7.36, 33.51], [-4.05, 0.54, 31.98], [-8.78, 5.99, 41.42], [-11.13, 7.32, 39.89], [-11.12, 4.62, 37.41], [-8.78, 5.96, 35.89], [-13.38, 3.25, 33.42], [-11.12, 4.64, 31.88], [-6.43, 1.97, 41.42], [-8.78, 3.3, 39.89], [-8.78, 0.6, 37.41], [-6.42, 1.93, 35.87], [-11.13, 7.37, 33.4], [-8.78, 0.62, 31.89], [-11.13, 1.97, 41.42], [-13.47, 3.3, 39.89], [-13.47, 0.6, 37.41], [-11.12, 1.92, 35.87], [-1.63, 7.26, 33.44], [-13.44, 0.6, 31.84]], "relaxed_positions_A": [[-3.53, 6.55, 6.58], [-7.04, 1.51, 6.59], [-5.29, 4.03, 8.13], [-1.77, 4.02, 8.12], [-5.28, 0.01, 7.88], [-1.76, 8.04, 7.87], [-3.52, 1.44, 9.38], [-7.04, 6.6, 9.38], [-7.04, 2.58, 10.58], [-3.52, 5.46, 10.58], [-1.76, 0.0, 12.02], [-5.28, 0.0, 12.02], [-1.76, 4.02, 12.02], [-5.28, 4.02, 12.02], [-7.04, 5.47, 13.47], [-3.52, 2.58, 13.47], [-3.52, 6.6, 14.6], [-7.04, 1.45, 14.6], [-5.28, 4.02, 16.04], [-1.76, 4.02, 16.04], [-5.28, 0.0, 16.04], [-1.76, 0.0, 16.04], [-3.52, 1.45, 17.49], [-7.04, 6.6, 17.49], [-7.04, 2.58, 18.62], [-3.52, 5.47, 18.62], [-1.76, 0.0, 20.07], [-5.28, 0.0, 20.07], [-1.76, 4.02, 20.07], [-5.28, 4.02, 20.07], [-7.04, 5.47, 21.51], [-3.52, 2.58, 21.51], [-3.52, 6.6, 22.64], [-7.04, 1.45, 22.64], [-5.28, 4.02, 24.09], [-1.76, 4.02, 24.09], [-5.28, 0.0, 24.09], [-1.76, 0.0, 24.09], [-3.52, 1.45, 25.58], [-7.03, 6.61, 25.58], [-7.02, 2.48, 26.68], [-3.57, 5.62, 26.64], [-1.77, 0.16, 28.05], [-5.27, 0.08, 28.04], [-1.75, 4.15, 28.02], [-5.29, 4.07, 28.04], [-7.14, 5.54, 29.42], [-3.49, 2.69, 29.5], [-10.56, 6.55, 6.58], [-0.0, 1.51, 6.59], [-12.33, 4.03, 8.13], [-8.81, 4.02, 8.12], [-12.32, 0.01, 7.88], [-8.8, 8.04, 7.87], [-10.56, 1.44, 9.38], [-0.0, 6.6, 9.38], [-14.08, 2.58, 10.58], [-10.56, 5.46, 10.58], [-8.8, 0.0, 12.02], [-12.32, 0.0, 12.02], [-8.8, 4.02, 12.02], [-12.32, 4.02, 12.02], [0.0, 5.47, 13.47], [-10.56, 2.58, 13.47], [-10.56, 6.6, 14.6], [0.0, 1.45, 14.6], [-12.32, 4.02, 16.04], [-8.8, 4.02, 16.04], [-12.32, 0.0, 16.04], [-8.8, 0.0, 16.04], [-10.56, 1.45, 17.49], [0.0, 6.6, 17.49], [0.0, 2.58, 18.62], [-10.56, 5.47, 18.62], [-8.8, 0.0, 20.07], [-12.32, 0.0, 20.07], [-8.8, 4.02, 20.07], [-12.32, 4.02, 20.07], [0.0, 5.47, 21.51], [-10.56, 2.58, 21.51], [-10.56, 6.6, 22.64], [0.0, 1.45, 22.64], [-12.32, 4.02, 24.09], [-8.8, 4.02, 24.09], [-12.32, 0.0, 24.09], [-8.8, 0.0, 24.09], [-10.56, 1.42, 25.58], [-0.01, 6.6, 25.57], [-0.06, 2.52, 26.63], [-10.59, 5.44, 26.68], [-8.84, 7.97, 27.96], [-12.36, 7.9, 27.99], [-8.86, 3.89, 28.11], [-12.33, 3.88, 28.14], [-14.0, 5.51, 29.51], [-10.59, 2.31, 29.51], [-13.45, 6.02, 41.41], [-1.72, 7.35, 39.88], [-1.72, 4.65, 37.39], [-13.46, 6.0, 35.85], [-3.94, 3.12, 33.66], [-1.72, 4.53, 31.99], [-4.07, 6.02, 41.41], [-6.41, 7.35, 39.88], [-6.41, 4.65, 37.39], [-4.07, 5.99, 35.84], [-8.83, 3.27, 33.47], [-6.33, 4.53, 32.13], [-1.72, 2.0, 41.41], [-4.07, 3.33, 39.88], [-4.06, 0.63, 37.39], [-1.75, 1.96, 35.83], [-6.44, 7.3, 33.54], [-4.05, 0.53, 31.99], [-8.76, 6.02, 41.41], [-11.11, 7.35, 39.88], [-11.1, 4.65, 37.39], [-8.76, 5.99, 35.85], [-13.36, 3.26, 33.43], [-11.09, 4.66, 31.85], [-6.41, 2.0, 41.41], [-8.76, 3.33, 39.88], [-8.76, 0.63, 37.39], [-6.42, 1.95, 35.84], [-11.11, 7.36, 33.41], [-8.74, 0.6, 31.87], [-11.1, 2.0, 41.41], [-13.45, 3.33, 39.88], [-13.45, 0.63, 37.39], [-11.11, 1.95, 35.85], [-1.59, 7.27, 33.46], [-13.42, 0.61, 31.78]], "largest_force_eV_per_A": 0.04}, "notes_on_the_results": {"warnings": ["The Fermi level has reached r²SCAN's own conduction band, whose carriers hold it back, so the barriers are less sure. The edges are read just behind the relaxed atoms.", "A negative barrier's size isn't reliable, since the edges were corrected after the charge had settled, and the k-mesh misses the band's extremum. It means that there is little or no barrier, and that the other is about the gap.", "Bi has few states at its Fermi level, which its faces, strain or doping can therefore move, and it's calculated without spin–orbit coupling."]}, "run_times": ["structure search with the learned potential PET-MAD and D3 (132 atoms): 218 s on 16 vCPUs (AMD EPYC).", "r²SCAN+rVV10 potentials and edges of a bulk crystal in our DFT code (8 atoms): 18 s on 16 vCPUs (Intel Xeon).", "HSE06 band edges of a bulk crystal in our DFT code (8 atoms): 10 s on 16 vCPUs (AMD EPYC).", "r²SCAN+rVV10 relaxation of a slab in our DFT code, 3 runs (36 to 132 atoms): 42 to 483 s each on 16 vCPUs (Intel Xeon).", "r²SCAN+rVV10 single point of a slab in our DFT code, 2 runs (96 to 132 atoms): 169 to 544 s each on 60 vCPUs (Intel Xeon).", "r²SCAN+rVV10 single point of a slab in our DFT code (36 atoms): 93 s on 16 vCPUs (Intel Xeon)."]}